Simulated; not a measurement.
{"formula": "FrAsH", "space_group": "C2/m", "property": "band gap", "method": {"name": "HSE06, without phonons or spin–orbit coupling, but for the values that name the coupling", "program": "dft", "known_error": "In our tests on 150 semiconductors to which it gave 1 to 4 eV, HSE06 missed the measured gap by 0.3 eV on average, and was up to about 1 eV too narrow in ionic ones."}, "notes": ["HSE06's band edges were sought on its k-mesh, at points where the ground state's bands lie at or near their edges, and where its own levels pointed to a narrower gap. So a place that symmetry doesn't fix is usually taken from those bands, and is only rough.", "The change that spin–orbit coupling makes to the gap is from HSE06 made self-consistent with it.", "Coordinates of k are in the reciprocal axes of the conventional cell.", "The remaining notes are on the crystal's structure and ground state.", "Nearly all the compounds of Fr from which the hull is built are copies of like elements' compounds, so a missing competing phase is likelier than usual."], "values": {"band_gap_eV": 1.04, "gap_type": "indirect", "valence_top_at": "zone-boundary point k = (1, 0, 0)", "conduction_bottom_at": "near k = (0.47, 0, 0.14)", "least_direct_gap_eV": 1.36, "least_direct_gap_at": "zone-boundary point k = (1, 0, 0)", "band_gap_with_spin_orbit_eV": 1.04, "least_direct_gap_with_spin_orbit_eV": 1.37}, "structure": {"cell": {"a": 12.036, "b": 5.817, "c": 5.01, "beta": 84.49}, "sites": [["Fr", "4i", 0.1363, 0, 0.1885], ["As", "4i", 0.4258, 0, 0.3436], ["H", "4i", 0.3334, 0, 0.58]], "relaxed_in": "r²SCAN+rVV10", "starting_structure": "a guess, made by putting other elements into another crystal's structure, with its cell estimated from like compounds, by learned potentials and a fit to DFT's volumes"}, "ground_state": {"method": "r²SCAN+rVV10", "program": "dft", "energy_above_hull_meV_per_atom": 0, "band_gap_eV": 0.71, "band_gap_with_spin_orbit_eV": 0.72, "magnetic_order": "none"}, "run_times": {"this_property": ["HSE06 single point with band energies, 2 runs (6 atoms): 15 s (30 k-points, bands at 2 k-points) and 16 s (90 k-points, bands at 5 k-points) on 16 vCPUs.", "HSE06+SOC single point with band energies (6 atoms, 30 k-points, bands at 2 k-points): 3.9 min on 32 vCPUs (Intel Xeon).", "Together these used 2.2 vCPU-hours."]}}